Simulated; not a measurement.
{"material": "amorphous Ge₂₂Se₇₈", "family": "chalcogenide glasses", "design": {"Ge": 22, "As": 0, "Sb": 0, "Si": 0, "Ga": 0, "chalcogens": {"Se": 100}}, "nominal_atomic_percent": {"Ge": 22, "Se": 78.0}, "method": "One small cell of this glass, which a learned potential quenched from the melt. r²SCAN-D3 in the DFT code relaxed the atoms without spin, in a cell whose volume the potential had set, and HSE06 was run on the result. A gap lies between a cell's highest filled and lowest empty levels at Γ. The gap without tail states leaves about four orbitals per hundred atoms out of each band. The formation energy is from the elements' crystals, with no correction. The quench is many orders of magnitude faster than any real melt's, and the glass has no hydrogen or pores, so a deposited film may be denser or lighter. This composition may crystallise or unmix when it is really melted. In tests r²SCAN-D3 lowered the potential's resting cells by 20 to 75 meV/atom, so the potential's structures are approximate.", "check_against_measurements": "None of these values has been checked against measurements.", "atoms_in_the_cell": {"Ge": 17, "Se": 62}, "shows_crystalline_order": false, "formation_energy_ev_per_atom": -0.102, "r2scan_gap_ev": 1.446, "r2scan_gap_without_tail_states_ev": 1.809, "hse06_gap_ev": 2.043, "hse06_gap_without_tail_states_ev": 2.443, "relaxation": {"converged": true, "steps": 15, "energy_change_ev": -1.734, "largest_force_left_ev_per_angstrom": 0.034}, "structure_from_the_learned_potential": {"cubic_cell_side_angstrom": 13.732, "positions_angstrom": {"Ge": [[7.316, 6.551, 10.991], [12.807, 9.599, 9.427], [7.031, 8.733, 5.309], [13.287, 2.662, 13.131], [5.762, 4.477, 13.549], [1.153, 8.704, 6.533], [9.296, 1.833, 7.119], [8.213, 8.115, 8.05], [12.184, 2.542, 2.178], [6.932, 13.433, 1.624], [0.84, 1.88, 10.451], [4.088, 9.075, 3.382], [10.236, 7.275, 4.439], [12.577, 12.544, 9.785], [11.142, 10.573, 12.461], [3.619, 10.162, 0.524], [8.52, 3.871, 11.287]], "Se": [[9.238, 9.904, 0.039], [11.562, 9.163, 5.091], [13.343, 0.786, 8.718], [3.363, 6.932, 4.162], [5.43, 6.544, 12.411], [3.632, 12.585, 9.587], [0.793, 0.718, 12.534], [11.02, 3.827, 3.807], [7.955, 13.354, 13.203], [8.569, 9.984, 6.64], [5.767, 5.021, 2.142], [10.145, 2.309, 10.57], [6.805, 1.242, 4.776], [0.56, 12.121, 5.323], [7.564, 1.789, 2.602], [5.481, 9.014, 1.455], [11.654, 11.157, 8.065], [11.233, 8.717, 10.95], [13.601, 3.939, 11.18], [4.257, 0.809, 10.717], [4.548, 13.397, 1.664], [7.601, 11.097, 12.616], [5.737, 11.668, 9.064], [11.329, 5.971, 2.75], [5.214, 10.272, 5.072], [3.667, 3.327, 13.674], [12.473, 8.448, 1.159], [11.038, 2.266, 0.1], [10.3, 7.019, 8.284], [6.59, 6.921, 6.793], [10.324, 12.59, 5.339], [1.371, 0.273, 2.364], [8.177, 7.938, 3.387], [13.452, 6.959, 13.338], [10.503, 3.37, 8.483], [0.051, 7.724, 8.392], [7.744, 11.684, 3.016], [9.347, 5.933, 12.091], [12.805, 0.353, 2.943], [1.813, 10.972, 6.94], [12.951, 10.606, 0.301], [3.152, 7.384, 6.453], [2.013, 7.076, 0.083], [7.511, 3.05, 6.102], [6.481, 13.215, 7.438], [3.695, 3.888, 2.246], [7.397, 2.816, 13.085], [13.698, 8.338, 4.499], [2.262, 10.28, 2.461], [7.344, 8.742, 10.145], [8.575, 13.682, 8.401], [0.571, 11.079, 10.527], [7.11, 4.669, 9.55], [10.941, 12.776, 11.515], [10.174, 5.725, 6.281], [9.991, 12.343, 3.01], [2.999, 2.411, 9.559], [4.092, 12.313, 13.351], [10.8, 1.167, 5.385], [0.367, 3.664, 1.387], [2.221, 13.556, 4.512], [2.583, 8.936, 12.5]]}}, "structure_relaxed_by_dft": {"cubic_cell_side_angstrom": 13.732, "positions_angstrom": {"Ge": [[7.36, 6.457, 11.059], [13.008, 9.595, 9.612], [7.077, 8.805, 5.501], [13.288, 2.919, 13.134], [5.661, 4.466, 13.566], [1.11, 8.452, 6.53], [9.165, 2.121, 6.938], [8.322, 8.093, 8.177], [12.078, 2.61, 2.119], [6.955, 13.62, 1.519], [0.845, 2.013, 10.53], [4.1, 8.879, 3.506], [10.278, 7.284, 4.408], [12.69, 12.547, 9.945], [11.309, 10.574, 12.624], [3.689, 10.098, 0.69], [8.362, 3.694, 11.183]], "Se": [[9.443, 10.034, 0.28], [11.75, 9.161, 4.568], [13.275, 0.841, 8.901], [3.447, 6.701, 4.269], [5.419, 6.486, 12.393], [3.631, 12.488, 9.188], [0.801, 0.942, 12.625], [10.723, 3.764, 3.697], [7.946, 13.315, 13.109], [8.454, 10.102, 6.929], [6.005, 4.882, 2.181], [10.045, 2.194, 10.377], [6.783, 1.773, 4.376], [0.297, 12.211, 5.985], [8.047, 1.817, 2.329], [5.437, 8.737, 1.571], [11.83, 11.115, 8.211], [11.373, 8.733, 11.103], [13.59, 4.121, 11.129], [3.966, 0.507, 10.728], [4.554, 0.054, 1.368], [7.69, 11.012, 12.831], [5.746, 11.812, 8.455], [10.878, 5.887, 2.556], [5.128, 10.092, 5.246], [3.451, 3.662, 0.237], [12.742, 8.306, 1.115], [11.001, 2.677, 13.714], [10.53, 7.213, 8.216], [6.764, 6.889, 6.878], [10.158, 12.619, 5.403], [1.047, 13.731, 2.578], [8.185, 8.068, 3.533], [13.696, 7.042, 13.113], [10.515, 3.418, 8.446], [0.31, 7.707, 8.657], [7.337, 11.822, 3.007], [9.234, 5.633, 12.256], [12.473, 0.252, 2.453], [1.996, 10.655, 6.607], [13.107, 10.537, 0.451], [3.059, 7.091, 6.551], [2.261, 6.98, 13.478], [7.641, 3.497, 5.67], [6.49, 13.307, 6.813], [4.355, 3.2, 2.406], [6.783, 2.592, 12.566], [13.72, 7.886, 4.512], [2.332, 10.194, 2.625], [7.454, 8.67, 10.296], [8.055, 0.582, 8.344], [0.722, 11.152, 10.68], [7.166, 4.753, 9.415], [11.078, 12.756, 11.692], [10.403, 5.846, 6.333], [9.672, 11.953, 3.224], [3.059, 2.406, 9.734], [4.118, 12.199, 13.411], [10.813, 1.15, 5.491], [0.323, 3.753, 1.506], [1.485, 0.143, 4.893], [2.895, 9.024, 12.456]]}}, "run_times": ["a learned potential's quench at 0.5 K/ps in LAMMPS, 4 melts to a run, 4 runs (400 atoms): 4,213 to 5,123 s each on 4 vCPUs (AMD EPYC, Intel Xeon).", "a learned potential's quench of 6 small cells in LAMMPS (81 atoms): 187 s on 4 vCPUs (AMD EPYC).", "r²SCAN-D3 relaxation, 6 runs (79 to 81 atoms): 133 to 459 s each on 16 vCPUs (AMD EPYC, Intel Xeon).", "r²SCAN-D3 single point, 6 runs (79 to 81 atoms): 9 to 28 s each on 16 vCPUs (AMD EPYC, Intel Xeon).", "HSE06 single point, 6 runs (79 to 81 atoms): 31 to 62 s each on 16 vCPUs (AMD EPYC, Intel Xeon)."]}